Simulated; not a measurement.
{"formula": "Zr6O", "space_group": "P-31c", "property": "plasma frequency and Fermi velocity", "method": {"name": "r²SCAN", "program": "Our DFT code and BoltzTraP2 26.3.1", "known_error": "In our tests on 28 metals, its plasma frequencies missed the measured ones by 13% in the median and were mostly too high, most of all in the magnets Fe and FeSn, at 1.7 and 2.6 times the measured."}, "notes": ["BoltzTraP2 interpolated the bands from 656 irreducible k-points. The sums over the Fermi surface are at 300 K, without spin–orbit coupling. The plasma frequency is Drude's, unscreened. All electrons are taken to have one mean free path λ, which isn't calculated. Correlations that make electrons heavier are left out."], "structure": {"cell": {"a": 5.648, "c": 10.356}, "sites": [["Zr", "12i", 0.005, 0.3372, 0.1222], ["O", "2c", "1/3", "2/3", 0.25]], "relaxed_in": "r²SCAN", "starting_structure": "a guess, made by putting other elements into another crystal's structure, and relaxing or resizing it with learned potentials"}, "values": {"plasma_frequency_eV": 1.84, "rms_fermi_velocity_1e5_m_per_s": 2.55, "resistivity_times_mean_free_path_1e-16_ohm_m2": 39.8, "lowest_plasma_frequency_eV": 1.6, "highest_plasma_frequency_eV": 2.25, "resistivity_times_mean_free_path_along_best_axis_1e-16_ohm_m2": 26.7, "resistivity_times_mean_free_path_along_worst_axis_1e-16_ohm_m2": 52.7}, "ground_state": {"method": "r²SCAN", "program": "our DFT code", "energy_above_hull_meV_per_atom": 0, "magnetic_order": "none"}, "notes_on_the_results": {"notes": ["The plasma frequency is 1.60 eV in the ab plane and 2.25 along c, with a root mean square of 1.84. On their own k-mesh, these sums have 0.41 states per eV and atom at the Fermi level.", "The resistivity times λ is 52.7 × 10⁻¹⁶ Ω m² in the ab plane and 26.7 along c, with a harmonic mean of 39.8.", "The remaining notes are on the crystal's structure and ground state.", "An estimate puts this formula's other structure higher. It rests on a stored DFT result in VASP's r²SCAN, shifted by a fit to the scale of our DFT code's r²SCAN. Only the shift depends on a structure that a learned potential relaxed."]}, "run_times": {"this_property": ["Our DFT code, r²SCAN single point with band energies, 7 runs (14 atoms, 196 k-points): from 8 s (bands at 40 k-points) to 31 s (bands at 656 k-points) on 16 vCPUs (AMD EPYC), summing to 2.3 min.", "BoltzTraP2, band interpolation and Boltzmann transport, 4 runs (14 atoms, 10 bands): from 3 s (112 irreducible k-points) to 7 s (656 irreducible k-points) on 4 vCPUs (AMD EPYC), summing to 17 s.", "Together these used 37 vCPU-minutes."]}}